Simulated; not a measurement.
{"reaction": "Si(CH3)4 + PH3 → CH3Si(CH3)2PH2 + CH4", "what": "Protolysis in the gas: the PH2 of PH3 takes the place of CH3 on Si, and that leaves with its H.", "about": "One reaction of two uncharged molecules in the gas. The first is a precursor for atomic layer or chemical vapour deposition, a fragment of one or the product of its earlier exchanges, and the other a co-reactant, etchant, by-product or radical that it may meet. Such reactions run where doses overlap, and are only analogues of those on a surface. The reaction was listed by rule, so the same pair may react faster in another way, and its molecules may never have been made. Each is taken as a monomer, though some, such as BH3 and many of Al's, dimerise. Formulas show which atoms are joined, and no multiple bonds.", "method": {"program": "PySCF 2.15.1, in Gaussian basis sets with density fitting. Elements beyond Kr have scalar-relativistic core potentials, and lighter ones no relativity.", "search": "The learned potential OrbMol-v2 searched each molecule's shapes, conformers and spins. It sought the path from random guesses with the bonds half made, and by drawing the free molecules together, and followed each saddle down on both sides. Isomers of one complex are taken to interconvert freely.", "structures": "The lowest few forms of each molecule and the lowest path's saddles were relaxed in ωB97X-D3(BJ), in def2-TZVP with def2-SVP on C and H. So were that path's intermediates, and the reactants' complex and the deepest one where the potential binds them by over 34 kJ/mol, in one whole spin. That functional also gave the harmonic vibrations (by finite differences), the dipoles, the Mayer bond orders and the Hirshfeld charges, whose free atoms are spherical, spin-restricted Hartree–Fock ones.", "energies": "Single points on those structures in def2-TZVPD, with no counterpoise correction. ωB97M-V is the main method, and each molecule has the spin that is lowest in it. Open shells are unrestricted, and so is a singlet saddle, pair's complex or molecule with a partly filled d shell, where ωB97X-D3(BJ) finds that lower. Those states were tested for stability only in that functional, from which the others start. The d⁰ molecules of Cr, Ru and Os were tested too, unless a doubt says otherwise, but are taken as open shells only where all four functionals prefer that by 8 kJ/mol or more, since exact exchange favours it. Other singlet molecules are restricted and untested. r²SCAN has no exact exchange, and usually puts barriers too low. Spin–orbit coupling is left out, but for the levels of free O, OH and halogen atoms, which are from separate first-order PBE0 runs in our DFT code.", "CCSD(T)": "On restricted Hartree–Fock orbitals with a frozen core, in def2-TZVPP, plus MP2's change on going to def2-QZVPP. It isn't extrapolated to a complete basis. Transition metals' outer s and p shells, and the d shells of Ga to Br and In to I, are correlated in these valence bases with no counterpoise correction, which overbinds their saddles and complexes (by up to 26 kJ/mol, or 39%, in a few tests in MP2).", "thermal_terms": "Ideal gases at 1 bar, of rigid rotors with unscaled harmonic vibrations, each in one conformer. The entropy of modes under about 100 cm⁻¹ is damped by Grimme's formula. All the methods share these terms.", "rates": "Transition-state theory from the free reactants over each saddle, with Eckart's tunnelling. That is in series with their meeting, as hard spheres 5 Å across, and with the products' parting, by detailed balance with such a meeting (or for a single product, with its falling apart at kT/h). They're forward rates, in the limit of high pressure, with any complex in a steady state. An error of 10 kJ/mol changes one eightfold at 300 °C. The shared entropies' error can be tenfold too, and isn't in the spread."}, "known_errors": ["Against measurements on small molecules, ωB97M-V missed three of our five marks. Its reaction enthalpies are off by 7 kJ/mol on average (8%) in 27 cases with no transition metal, which passed, and by 20 (24%) in 14 with one, which missed. Its 16 rates of abstraction are off threefold on average, which passed. Its 12 other rates are off twentyfold, and their changes between like cases by 106%, which missed. The worst are its only two of transition metals: Ti(NMe2)4 with NH3 is ten million times too slow, for no known reason, and Fe(CO)4 with H2, which changes spin, 20,000 times too fast. Its 20 activation energies are off by 7 kJ/mol (42%), which missed. In that order CCSD(T), which lacks that Ti case, is off by 6%, 16%, elevenfold, eightfold and 21%. Four more cases have no calculated rate. Nearly all the rates are of silanes and germanes, and none is of Mo, W, Ru, Rh or Ir, nor of an exchange between centres, a silylation, an addition to an oxo or a transfer of O.", "In 47 random cases with a rate, most of them small, a separate search from other random starts gave one over ten times higher in 1 (2%), by 300,000 times, and over ten times lower in 2.", "DFT refines only the potential's lowest saddle for a stage, unless that fails. "], "molecules": {"Si(CH3)4": {"spin": "singlet", "reacting_bonds": ["Si–C 1.88 Å, order 1.12"], "charges_e": ["Si +0.39"], "dipole_D": 0.0, "symmetry_number": 12}, "PH3": {"spin": "singlet", "reacting_bonds": ["H–P 1.42 Å, order 0.98"], "dipole_D": 0.72, "symmetry_number": 3}, "CH3Si(CH3)2PH2": {"spin": "singlet", "reacting_bonds": ["Si–P 2.25 Å, order 1.04"], "charges_e": ["Si +0.33"], "dipole_D": 1.64, "symmetry_number": 1}, "CH4": {"spin": "singlet", "reacting_bonds": ["H–C 1.10 Å, order 1.00"], "dipole_D": 0.0, "symmetry_number": 12}}, "reaction_enthalpy_at_298_K_kJ_mol": {"ωB97M-V": -18.6, "PW6B95-D3(BJ)": -25.7, "PBE0-D3(BJ)": -28.3, "r²SCAN-D4": -25.9, "CCSD(T)": -21.2, "range": "9.7 kJ/mol, 41% of their mean size", "signs": "agree"}, "of_which_zero_point_kJ_mol": 5.4, "reaction_entropy_at_298_K_J_mol_K": 12.3, "ωB97M-V_reaction_free_energy_at_1_bar_kJ_mol": {"100 °C": -23.1, "200 °C": -24.2, "300 °C": -25.2, "400 °C": -26.3}, "paths": [{"whole_spin": "singlet", "tries": 128, "path": "The lowest found. A lower one may exist.", "stages": [{"imaginary_mode_cm-1": "1003i", "enthalpy_over_the_free_reactants_at_298_K_kJ_mol": {"ωB97M-V": 287.7, "PW6B95-D3(BJ)": 277.3, "PBE0-D3(BJ)": 262.9, "r²SCAN-D4": 263.5, "CCSD(T)": 291.4, "range": "28.5 kJ/mol, 10% of their mean size", "signs": "agree"}, "of_which_zero_point_kJ_mol": 2.1, "entropy_at_298_K_J_mol_K": -138.1, "parting": ["Si–C 2.21 Å, order 0.52", "H–P 1.96 Å, order 0.33"], "forming": ["Si–P 2.73 Å, order 0.44", "H–C 1.29 Å, order 0.46"], "other_bonds_between_the_two": ["Si–H 1.73 Å, order 0.25"], "charge_on_the_first_reactants_atoms_e": 0.21, "structure_Å": "C 0.00 0.00 0.00; H -0.21 0.57 -0.92; H -0.85 0.16 0.68; H 0.06 -1.08 -0.23; Si 1.58 0.59 0.81; C 2.97 1.47 -0.08; H 2.61 1.96 -0.99; H 3.39 2.25 0.57; H 3.78 0.76 -0.33; C 2.39 -1.03 1.37; H 2.65 -1.59 0.46; H 1.73 -1.67 1.97; H 3.33 -0.88 1.93; C 1.37 1.11 2.94; H 2.44 1.02 3.17; H 0.96 1.96 3.51; H 0.81 0.21 3.21; P 0.37 3.03 0.53; H 1.01 1.79 1.91; H -0.77 3.02 1.39; H 1.10 3.94 1.34"}]}], "rates": {"°C": [100, 200, 300, 400], "log10_rate_constant_cm3_per_molecule_and_s": {"ωB97M-V": [-53.6, -45.0, -39.4, -35.4], "PW6B95-D3(BJ)": [-52.2, -43.9, -38.5, -34.6], "PBE0-D3(BJ)": [-50.1, -42.3, -37.2, -33.5], "r²SCAN-D4": [-50.2, -42.4, -37.2, -33.5], "CCSD(T)": [-54.1, -45.5, -39.7, -35.7], "range": [4.0, 3.2, 2.5, 2.2]}, "ωB97M-V_log10_chance_per_collision": [-44.3, -35.8, -30.2, -26.2], "ωB97M-V_limited_at_300_°C_by": "a saddle", "ωB97M-V_tunnelling_factor_at_the_highest_saddle": [2.1, 1.5, 1.3, 1.2]}, "run_times": ["search over shapes, conformers and spins, with the learned potential OrbMol-v2, 4 runs (4 to 17 atoms): 9 to 30 s each on 4 vCPUs (AMD EPYC, Intel Xeon).", "ωB97X-D3(BJ) relaxations and vibrations, and single points in four functionals, in PySCF, 2 runs (16 to 17 atoms): 282 to 346 s each on 8 vCPUs (AMD EPYC).", "ωB97X-D3(BJ) relaxations and vibrations, and single points in four functionals, in PySCF, 2 runs (4 to 5 atoms): 15 to 21 s each on 4 vCPUs (AMD EPYC).", "search for a reaction's path, with the learned potential OrbMol-v2, 2 runs (21 atoms): 668 to 694 s each on 16 vCPUs (AMD EPYC).", "ωB97X-D3(BJ) saddle search and vibrations, and single points in four functionals, in PySCF (21 atoms): 849 s on 8 vCPUs (AMD EPYC).", "CCSD(T) in a triple-zeta basis, and MP2 in that and a quadruple-zeta one, in PySCF, 3 runs (16 to 21 atoms): 644 to 3,055 s each on 16 vCPUs (AMD EPYC).", "CCSD(T) in a triple-zeta basis, and MP2 in that and a quadruple-zeta one, in PySCF, 2 runs (4 to 5 atoms): 7 s each on 4 vCPUs (AMD EPYC)."]}